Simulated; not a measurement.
{"material": "P6₃/mmc Ti₃Al(10-10) on I4₁/amd ZrSiO₄(110)", "family": "metals on semiconductors and insulators", "design": {"substrate": "ZrSiO4", "film": "Ti3Al", "fit": 1}, "method": "One abrupt interface between two stoichiometric slabs in vacuum, at 0 K, with the film strained to the substrate. Indices are on the axes of each space group's standard setting. Each crystal was relaxed beforehand in r²SCAN+rVV10 in VASP. The learned potential PET-MAD ranked its faces and endings, and with D3 chose the arrangement, and but for magnetic metals and some other magnets set the film's thinning and inner displacements and each slab's far face, which DFT holds as they are. r²SCAN+rVV10 in our DFT code (PAW, 480 eV, dipole correction) relaxed up to 6 Å on each side of the interface, and the same atoms of each slab alone, for up to three pairs of endings. The values are those of the pair with the highest work of separation less the cost of its two cuts, which is the potential's less what the bare slabs gain in DFT. Band edges are those of the unstrained bulk crystals in HSE06, plus any spin–orbit shift from r²SCAN in VASP, lined up by the atoms' potentials in each slab's middle, and followed to the interface along any field there.", "check_against_measurements": {"summary": "The barriers were compared with published measurements on 249 pairs, whatever face was measured and with a pair's two barriers related by its measured gap, and were 0.45 eV off for electrons and 0.53 for holes (root mean square), with the largest misses on wide gaps. Their differences between two substrates under one metal beat predicting none, though for electrons only narrowly without the gaps of over 5 eV, but those between two metals on one substrate didn't: they were 0.44 eV off against 0.38, though 70% of those measured at 0.2 eV or more had the right sign. The works were compared with those of 62 pairs, mostly from liquid drops on ceramics or glass and then raised by 28% (the median by which the solid metals' calculated surface energies exceed their liquids' measured surface tensions), and were 0.76 J/m² too high on average, most of all on nitrides, SiC and diamond, and their differences were worse than predicting none (1.04 against 0.54 J/m²). The dipole is unchecked. Where two metals' barriers were calculated to differ by 0.65 eV or more, the measured difference was typically a third of that, so a ranking of metals is the calculation's, and may not hold in real contacts. The 25 electron barriers that were calculated at 0.6 eV or less, with 1.5 eV or more for holes, were 0.5 eV too low on average. About a fifth of the library was added after this comparison: most of its magnets, ordered alloys and semimetals, every crystal of over 24 atoms, and those with Pr, Nd or a noble gas. Eleven electron barriers with those metals, seven of them Cr's, were then 0.77 eV off, or 0.43 without Cr on BN, which was 2.2 eV too low. Three more were stopped unfinished.", "properties": {"electron barrier": {"bar": "missed, with an error in a change of substrate of 0.63 eV, against a bar of 0.40 and 1.31 for predicting no change", "least_change_taken_as_resolved": "0.65 eV"}, "hole barrier": {"bar": "missed, with an error in a change of substrate of 0.80 eV, against a bar of 0.40 and 1.71 for predicting no change", "least_change_taken_as_resolved": "0.8 eV"}}, "failed": {"a barrier's change between two metals on one substrate": "an error of 0.44 eV, against a bar of 0.40 and 0.38 for predicting no change", "work of separation": "an error in a change of 1.04 J/m², against a bar of 0.45 and 0.54 for predicting no change"}}, "known_limit": "Against measurements of liquid metals on crystals with a gap, this method's works of separation did worse than predicting no change. They are those of ideal, clean faces, and can be many times the measured ones, above all on diamond, SiC and nitrides.", "warnings": ["Nothing tests how far the two crystals would react in time, or whether this interface could be grown. Other faces, endings or oxygen contents can give very different values."], "substrate": {"formula": "ZrSiO4", "space_group": "I4_1/amd", "lattice_lengths_A": [6.605, 6.605, 5.99], "face": "(110)", "cells_in_the_ending": 1, "outer_planes_before_relaxing": "O₂, ZrSi at 0.9 Å, O₂ at 1.7 Å, O₂ at 2.3 Å", "on_the_relaxed_bare_face": "each element's outermost atom lies at a depth of 0.0 Å for O, 0.8 Å for Si and 1.0 Å for Zr", "hse06_gap_eV": 6.49, "r2scan_rvv10_gap_without_spin_orbit_coupling_eV": 5.27, "spin_orbit_coupling_included": true, "bare_ionisation_energy_eV": 9.27, "bare_electron_affinity_eV": 2.78}, "film": {"formula": "Ti3Al", "space_group": "P6_3/mmc", "lattice_lengths_A": [5.74, 5.74, 4.624], "face": "(10-10)", "cells_in_the_ending": 1, "outer_planes_before_relaxing": "TiAl, Ti₂ at 0.8 Å, Ti₂ at 2.5 Å", "on_the_relaxed_bare_face": "each element's outermost atom lies at a depth of 0.0 Å for Al and 0.0 Å for Ti", "note": "The lattice lengths are the unstrained crystal's, and the bare levels the strained film's.", "bare_work_function_eV": 4.33}, "fit": "2 cells of Ti₃Al(10-10) on 2 of ZrSiO₄(110), with [1-210] along [001], in 56.0 Å² and 144 atoms; the film is strained by +4.3% and +1.0% in the plane and −2.2% along its normal", "values": {"electron_barrier_eV": 1.47, "hole_barrier_eV": 5.02, "work_of_separation_J_per_m2": 2.13, "shortest_distance_across_A": 1.98, "interface_dipole_eV": 0.09}, "standard_errors": {"work_of_separation_J_per_m2": 0.03, "electron_barrier_eV": 0.01, "hole_barrier_eV": 0.01, "interface_dipole_eV": 0.33, "shortest_distance_across_A": 0.04}, "definitions": {"electron_barrier_eV": "The substrate's conduction edge less the Fermi level.", "hole_barrier_eV": "The Fermi level less the substrate's valence edge.", "work_of_separation_J_per_m2": "The energy to part the interface into two relaxed slabs, with the film still strained.", "shortest_distance_across_A": "The shortest distance between an atom of the substrate and one of the film.", "interface_dipole_eV": "How far joining raises the film's levels against the substrate's, from where a common vacuum level puts them.", "standard_errors": "Rough allowances for tied endings, a field in a slab, charge in r²SCAN's bands or a semimetal's gap on the k-mesh. They aren't statistical, and leave out the method's own error."}, "search": ["the learned potential PET-MAD, with D3's dispersion, relaxed 32 placings of 2 pairs of endings, and has a work of separation of 2.44 J/m² for this one", "ZrSiO₄ ends, before relaxing and in one cell of its face, in O₂, ZrSi at 0.9 Å, O₂ at 1.7 Å, O₂ at 2.3 Å", "Ti₃Al ends, before relaxing and in one cell of its face, in TiAl, Ti₂ at 0.8 Å, Ti₂ at 2.5 Å"], "other_endings": ["in the same DFT with Ti₃Al ending in Ti₂, TiAl at 0.8 Å, TiAl at 2.5 Å, which ranks 0.12 J/m² behind: electron barrier 1.46 eV, hole barrier 5.03 eV, dipole −0.57 eV and work of separation 2.08 J/m², with a bare work function of 3.67 eV for Ti₃Al and Ti–O nearest across (its joined cell's furthest atom, of O, moved 0.38 Å)", "another pair of endings ties with the first, in this ranking or in the potential's alone, so its values could have come first"], "bonding": "shortest distance across 1.98 Å (Al–O, the film's atom first); contacts within 1.17 times their covalent radii and 0.7 Å of both atoms' shortest: Al–O 1.8 per nm² at 1.98 Å, Ti–O 12.5 per nm² at 2.13–2.35 Å, Al–Zr 1.8 per nm² at 3.27 Å", "structure": {"cell_A": [[3.233, 5.042, 0.0], [-7.864, 5.042, 0.0], [0.0, 0.0, 46.08]], "symbols": "O O Zr Si O O O O Zr Si O O O O Zr Si O O O O Zr Si O O O O Zr Si O O O O Zr Si O O O O Zr Si O O O O Zr Si O O O O Zr Si O O O O Zr Si O O O O Zr Si O O O O Zr Si O O O O Zr Si O O O O Zr Si O O O O Zr Si O O O O Zr Si O O Ti Al Ti Ti Ti Ti Al Ti Ti Al Ti Ti Ti Ti Al Ti Ti Al Ti Ti Ti Ti Al Ti Ti Al Ti Ti Ti Ti Al Ti Ti Al Ti Ti Ti Ti Al Ti Ti Al Ti Ti Ti Ti Al Ti", "substrate_atoms": 96, "positions_from_the_learned_potential_A": [[-3.67, 6.14, 6.92], [-0.95, 3.94, 6.91], [0.46, 5.04, 7.95], [-1.16, 2.52, 7.71], [-4.83, 7.28, 8.65], [0.18, 2.82, 8.67], [-6.54, 5.46, 9.35], [1.9, 4.63, 9.36], [1.62, 2.52, 10.18], [-2.32, 5.04, 10.21], [-0.14, 1.36, 11.07], [-4.49, 8.72, 11.07], [0.6, 3.68, 11.67], [-5.23, 6.41, 11.66], [-1.16, 2.52, 12.53], [0.46, 5.04, 12.53], [-0.85, 4.6, 13.39], [-3.79, 5.48, 13.39], [-4.94, 8.0, 14.0], [0.31, 2.08, 14.0], [-2.32, 5.04, 14.87], [1.62, 2.52, 14.87], [1.47, 3.89, 15.73], [-6.1, 6.2, 15.73], [-3.33, 6.2, 16.34], [-1.3, 3.89, 16.34], [-5.09, 5.04, 17.2], [-1.16, 2.52, 17.2], [-4.78, 7.12, 18.06], [0.15, 2.96, 18.06], [-6.56, 5.48, 18.68], [1.93, 4.6, 18.68], [1.62, 2.52, 19.54], [-2.32, 5.04, 19.54], [-0.14, 1.36, 20.43], [-4.48, 8.73, 20.43], [0.61, 3.67, 21.05], [-5.23, 6.41, 21.04], [-1.16, 2.52, 21.86], [0.45, 5.04, 21.89], [-0.81, 4.57, 22.79], [-3.83, 5.48, 22.81], [-4.94, 8.05, 23.34], [0.34, 2.1, 23.4], [0.02, 0.05, 24.16], [1.63, 2.63, 24.23], [1.51, 4.06, 25.06], [-5.96, 6.39, 25.24], [-1.35, 1.09, 6.92], [-3.26, 8.98, 6.91], [-5.09, 5.04, 7.95], [-3.47, 7.56, 7.71], [-2.51, 2.24, 8.65], [-2.13, 7.86, 8.67], [-0.99, 5.46, 9.35], [-3.65, 4.63, 9.36], [-3.93, 2.52, 10.18], [3.23, 5.04, 10.21], [-2.45, 6.4, 11.07], [-2.18, 3.68, 11.07], [-4.95, 3.68, 11.67], [0.32, 6.41, 11.66], [-3.47, 7.56, 12.53], [-5.09, 5.04, 12.53], [-6.39, 4.6, 13.39], [1.76, 5.48, 13.39], [-2.63, 2.96, 14.0], [-2.0, 7.12, 14.0], [-4.63, 10.08, 14.87], [-0.7, 7.56, 14.87], [-4.08, 3.89, 15.73], [-0.55, 6.2, 15.73], [-1.01, 1.15, 16.34], [-3.62, 8.93, 16.34], [0.46, 5.04, 17.2], [-3.47, 7.56, 17.2], [-2.46, 2.08, 18.06], [-2.17, 8.0, 18.06], [-1.01, 5.48, 18.68], [-3.62, 4.6, 18.68], [-0.7, 7.56, 19.54], [-4.63, 10.08, 19.54], [-2.46, 6.39, 20.43], [-2.17, 3.69, 20.44], [-4.95, 3.67, 21.04], [0.3, 6.41, 21.05], [-3.47, 7.56, 21.86], [-5.08, 5.04, 21.89], [-6.33, 4.59, 22.82], [1.73, 5.53, 22.78], [-2.67, 2.95, 23.4], [-2.01, 7.05, 23.35], [-2.34, 4.99, 24.18], [-0.73, 7.49, 24.23], [-4.3, 3.73, 25.19], [-0.58, 6.12, 25.14], [-0.95, 7.14, 38.99], [-2.57, 4.61, 39.17], [0.17, 4.54, 38.4], [-1.36, 2.16, 38.39], [-3.34, 3.4, 36.72], [-1.78, 5.83, 36.72], [-0.6, 3.35, 35.94], [1.02, 5.88, 36.05], [-2.56, 4.61, 34.3], [-0.95, 7.13, 34.35], [-1.44, 2.04, 33.59], [0.24, 4.66, 33.59], [-1.73, 5.92, 31.87], [-3.4, 3.3, 31.86], [1.02, 5.87, 31.1], [-0.59, 3.35, 31.15], [-0.94, 7.2, 29.39], [-2.53, 4.64, 29.5], [0.18, 4.53, 28.72], [-1.43, 2.05, 28.79], [-3.23, 3.68, 27.04], [-1.72, 5.9, 27.03], [-0.74, 3.22, 26.45], [1.09, 5.81, 26.38], [-4.88, 9.66, 38.99], [-6.5, 7.13, 39.17], [-3.76, 7.06, 38.4], [-5.29, 4.68, 38.39], [-7.27, 5.92, 36.72], [-5.71, 8.35, 36.72], [-4.53, 5.87, 35.94], [-2.91, 8.4, 36.05], [-6.5, 7.13, 34.3], [-4.88, 9.65, 34.35], [-5.37, 4.56, 33.59], [-3.69, 7.18, 33.59], [-5.66, 8.44, 31.87], [-7.34, 5.82, 31.86], [-2.91, 8.39, 31.1], [-4.53, 5.87, 31.15], [-4.84, 9.69, 29.45], [-6.48, 7.17, 29.47], [-3.75, 7.1, 28.76], [-5.27, 4.7, 28.75], [-7.16, 5.95, 27.04], [-5.57, 8.59, 26.98], [-4.34, 6.13, 26.35], [-2.73, 8.42, 26.51]], "relaxed_positions_A": [[-3.67, 6.14, 6.92], [-0.95, 3.94, 6.91], [0.46, 5.04, 7.95], [-1.16, 2.52, 7.71], [-4.83, 7.28, 8.65], [0.18, 2.82, 8.67], [-6.54, 5.46, 9.35], [1.9, 4.63, 9.36], [1.62, 2.52, 10.18], [-2.32, 5.04, 10.21], [-0.14, 1.36, 11.07], [-4.49, 8.72, 11.07], [0.6, 3.68, 11.67], [-5.23, 6.41, 11.66], [-1.16, 2.52, 12.53], [0.46, 5.04, 12.53], [-0.85, 4.6, 13.39], [-3.79, 5.48, 13.39], [-4.94, 8.0, 14.0], [0.31, 2.08, 14.0], [-2.32, 5.04, 14.87], [1.62, 2.52, 14.87], [1.47, 3.89, 15.73], [-6.1, 6.2, 15.73], [-3.33, 6.2, 16.34], [-1.3, 3.89, 16.34], [-5.09, 5.04, 17.2], [-1.16, 2.52, 17.2], [-4.78, 7.12, 18.06], [0.15, 2.96, 18.06], [-6.56, 5.48, 18.68], [1.93, 4.6, 18.68], [1.62, 2.52, 19.54], [-2.32, 5.04, 19.54], [-0.15, 1.37, 20.4], [-4.48, 8.72, 20.4], [0.62, 3.68, 21.01], [-5.24, 6.4, 21.01], [-1.16, 2.52, 21.88], [0.46, 5.04, 21.88], [-0.81, 4.55, 22.76], [-3.83, 5.49, 22.78], [-4.94, 8.05, 23.33], [0.37, 2.11, 23.34], [0.05, 0.05, 24.19], [1.63, 2.63, 24.22], [1.54, 4.06, 25.05], [-5.97, 6.32, 25.15], [-1.35, 1.09, 6.92], [-3.26, 8.98, 6.91], [-5.09, 5.04, 7.95], [-3.47, 7.56, 7.71], [-2.51, 2.24, 8.65], [-2.13, 7.86, 8.67], [-0.99, 5.46, 9.35], [-3.65, 4.63, 9.36], [-3.93, 2.52, 10.18], [3.23, 5.04, 10.21], [-2.45, 6.4, 11.07], [-2.18, 3.68, 11.07], [-4.95, 3.68, 11.67], [0.32, 6.41, 11.66], [-3.47, 7.56, 12.53], [-5.09, 5.04, 12.53], [-6.39, 4.6, 13.39], [1.76, 5.48, 13.39], [-2.63, 2.96, 14.0], [-2.0, 7.12, 14.0], [-4.63, 10.08, 14.87], [-0.7, 7.56, 14.87], [-4.08, 3.89, 15.73], [-0.55, 6.2, 15.73], [-1.01, 1.15, 16.34], [-3.62, 8.93, 16.34], [0.46, 5.04, 17.2], [-3.47, 7.56, 17.2], [-2.46, 2.08, 18.06], [-2.17, 8.0, 18.06], [-1.01, 5.48, 18.68], [-3.62, 4.6, 18.68], [-0.7, 7.56, 19.54], [-4.63, 10.08, 19.54], [-2.47, 6.41, 20.39], [-2.16, 3.68, 20.4], [-4.94, 3.68, 21.0], [0.3, 6.41, 21.02], [-3.48, 7.56, 21.88], [-5.09, 5.04, 21.87], [-6.34, 4.57, 22.77], [1.74, 5.54, 22.76], [-2.69, 2.95, 23.37], [-1.99, 7.04, 23.28], [-2.35, 4.98, 24.18], [-0.75, 7.48, 24.21], [-4.33, 3.69, 25.19], [-0.61, 6.11, 25.12], [-0.99, 7.18, 39.01], [-2.6, 4.65, 39.19], [0.13, 4.58, 38.42], [-1.4, 2.2, 38.41], [-3.38, 3.44, 36.74], [-1.82, 5.87, 36.74], [-0.64, 3.39, 35.96], [0.98, 5.92, 36.07], [-2.6, 4.65, 34.32], [-0.99, 7.17, 34.37], [-1.47, 2.08, 33.61], [0.2, 4.7, 33.61], [-1.77, 5.96, 31.89], [-3.44, 3.34, 31.88], [0.98, 5.91, 31.12], [-0.63, 3.39, 31.17], [-0.98, 7.28, 29.35], [-2.56, 4.68, 29.51], [0.14, 4.58, 28.75], [-1.45, 2.07, 28.8], [-3.25, 3.72, 27.03], [-1.74, 5.93, 26.98], [-0.72, 3.29, 26.47], [1.11, 5.95, 26.37], [-4.92, 9.7, 39.01], [-6.54, 7.17, 39.19], [-3.8, 7.1, 38.42], [-5.33, 4.72, 38.41], [-7.31, 5.96, 36.74], [-5.75, 8.39, 36.74], [-4.57, 5.92, 35.96], [-2.95, 8.44, 36.07], [-6.53, 7.17, 34.32], [-4.92, 9.69, 34.37], [-5.41, 4.6, 33.61], [-3.73, 7.23, 33.61], [-5.7, 8.49, 31.89], [-7.37, 5.86, 31.88], [-2.95, 8.43, 31.12], [-4.57, 5.91, 31.17], [-4.88, 9.75, 29.48], [-6.52, 7.22, 29.47], [-3.81, 7.11, 28.76], [-5.29, 4.77, 28.73], [-7.15, 6.1, 27.0], [-5.51, 8.86, 27.0], [-4.39, 6.21, 26.33], [-2.72, 8.41, 26.59]], "largest_force_eV_per_A": 0.066}, "run_times": ["structure search with the learned potential PET-MAD and D3 (144 atoms): 338 s on 16 vCPUs (AMD EPYC).", "r²SCAN+rVV10 potentials and edges of a bulk crystal in our DFT code (12 atoms): 5 s on 16 vCPUs (AMD EPYC).", "HSE06 band edges of a bulk crystal in our DFT code (12 atoms): 9 s on 16 vCPUs (AMD EPYC).", "r²SCAN+rVV10 relaxation of a slab in our DFT code, 5 runs (48 to 144 atoms): 51 to 593 s each on 16 vCPUs (AMD EPYC, Intel Xeon).", "r²SCAN+rVV10 single point of a slab in our DFT code, 5 runs (48 to 144 atoms): 32 to 381 s each on 16 vCPUs (AMD EPYC, Intel Xeon)."]}